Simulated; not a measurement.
{"series": "incorporation of an adatom, as the face changes (dopant: Ge; its sublattice: cation sites; crystal: AlN; cover: none)", "what_changes": "the face", "about": "These values are gathered from the members' own records, and the series may have further members that aren't given here. A pair of members is compared in the methods that have both. The methods disagree on it if two put it in opposite orders, each by more than any stated margin, and it's otherwise too close to tell if one is within that margin. Signs are counted likewise. A percentage is null where the mean size is within the margin. Agreement between methods doesn't show that they're right.", "quantities": [{"quantity": "the incorporation energy, in eV", "methods_and_checks": ["Plane-wave PAW DFT on slabs in the DFT code, with no zero-point terms. A learned potential proposed the structures, r²SCAN+rVV10 converged them, and any other method is a single point on those. This sort of energy hasn't been checked against measurements. RPBE has no dispersion term, so can put a state that dispersion binds, as it does a large adsorbed molecule, far too high. The methods' agreement is therefore also counted without it."], "members": [{"member": "(10-10)", "r²SCAN+rVV10": 1.31, "HSE06-D3(BJ)": 1.23, "rev-vdW-DF2": 1.16, "RPBE": 1.22, "ωB97M-V": 1.07}, {"member": "(11-20)", "r²SCAN+rVV10": 1.18, "HSE06-D3(BJ)": 1.12, "rev-vdW-DF2": 1.14, "RPBE": 1.15, "ωB97M-V": 1.2}], "agreement": {"margin": 0.03, "all methods but RPBE": {"on_each_member's_sign": {"agree": 2, "disagree": 0}, "on_each_pair's_order": {"agree": 0, "disagree": 1}}, "all methods": {"on_each_member's_sign": {"agree": 2, "disagree": 0}, "on_each_pair's_order": {"agree": 0, "disagree": 1}}, "HSE06-D3(BJ) against r²SCAN+rVV10": {"on_each_member's_sign": {"agree": 2, "disagree": 0}, "on_each_pair's_order": {"agree": 1, "disagree": 0}, "mean_difference": -0.07, "mean_absolute_difference_as_percent_of_the_mean_size": 5.6, "mean_absolute_difference_in_changes_between_members_as_percent_of_their_mean_size": 15.4}, "rev-vdW-DF2 against r²SCAN+rVV10": {"on_each_member's_sign": {"agree": 2, "disagree": 0}, "on_each_pair's_order": {"agree": 0, "disagree": 0, "too_close_to_tell": 1}, "mean_difference": -0.095, "mean_absolute_difference_as_percent_of_the_mean_size": 7.6, "mean_absolute_difference_in_changes_between_members_as_percent_of_their_mean_size": 84.6}, "ωB97M-V against r²SCAN+rVV10": {"on_each_member's_sign": {"agree": 2, "disagree": 0}, "on_each_pair's_order": {"agree": 0, "disagree": 1}, "mean_difference": -0.11, "mean_absolute_difference_as_percent_of_the_mean_size": 10.4, "mean_absolute_difference_in_changes_between_members_as_percent_of_their_mean_size": 200.0}, "RPBE against r²SCAN+rVV10": {"on_each_member's_sign": {"agree": 2, "disagree": 0}, "on_each_pair's_order": {"agree": 1, "disagree": 0}, "mean_difference": -0.06, "mean_absolute_difference_as_percent_of_the_mean_size": 4.8, "mean_absolute_difference_in_changes_between_members_as_percent_of_their_mean_size": 46.2}}}]}